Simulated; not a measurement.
{"material": "Pnma NiGe(101) on Fm-3m Mg₂Si(111)", "family": "metals on semiconductors and insulators", "design": {"substrate": "Mg2Si", "film": "NiGe", "fit": 1}, "method": "One abrupt interface between two stoichiometric slabs in vacuum, at 0 K, with the film strained to the substrate. Indices are on the axes of each space group's standard setting. Each crystal was relaxed beforehand in r²SCAN+rVV10 in VASP. The learned potential PET-MAD ranked its faces and endings, and with D3 chose the arrangement, and but for magnetic metals and some other magnets set the film's thinning and inner displacements and each slab's far face, which DFT holds as they are. r²SCAN+rVV10 in our DFT code (PAW, 480 eV, dipole correction) relaxed up to 6 Å on each side of the interface, and the same atoms of each slab alone, for up to three pairs of endings. The values are those of the pair with the highest work of separation less the cost of its two cuts, which is the potential's less what the bare slabs gain in DFT. Band edges are those of the unstrained bulk crystals in HSE06, plus any spin–orbit shift from r²SCAN in VASP, lined up by the atoms' potentials in each slab's middle, and followed to the interface along any field there.", "check_against_measurements": {"summary": "The barriers were compared with published measurements on 249 pairs, whatever face was measured and with a pair's two barriers related by its measured gap, and were 0.45 eV off for electrons and 0.53 for holes (root mean square), with the largest misses on wide gaps. Their differences between two substrates under one metal beat predicting none, though for electrons only narrowly without the gaps of over 5 eV, but those between two metals on one substrate didn't: they were 0.44 eV off against 0.38, though 70% of those measured at 0.2 eV or more had the right sign. The works were compared with those of 62 pairs, mostly from liquid drops on ceramics or glass and then raised by 28% (the median by which the solid metals' calculated surface energies exceed their liquids' measured surface tensions), and were 0.76 J/m² too high on average, most of all on nitrides, SiC and diamond, and their differences were worse than predicting none (1.04 against 0.54 J/m²). The dipole is unchecked. Where two metals' barriers were calculated to differ by 0.65 eV or more, the measured difference was typically a third of that, so a ranking of metals is the calculation's, and may not hold in real contacts. The 25 electron barriers that were calculated at 0.6 eV or less, with 1.5 eV or more for holes, were 0.5 eV too low on average. About a fifth of the library was added after this comparison: most of its magnets, ordered alloys and semimetals, every crystal of over 24 atoms, and those with Pr, Nd or a noble gas. Eleven electron barriers with those metals, seven of them Cr's, were then 0.77 eV off, or 0.43 without Cr on BN, which was 2.2 eV too low. Three more were stopped unfinished.", "properties": {"electron barrier": {"bar": "missed, with an error in a change of substrate of 0.63 eV, against a bar of 0.40 and 1.31 for predicting no change", "least_change_taken_as_resolved": "0.65 eV"}, "hole barrier": {"bar": "missed, with an error in a change of substrate of 0.80 eV, against a bar of 0.40 and 1.71 for predicting no change", "least_change_taken_as_resolved": "0.8 eV"}}, "failed": {"a barrier's change between two metals on one substrate": "an error of 0.44 eV, against a bar of 0.40 and 0.38 for predicting no change", "work of separation": "an error in a change of 1.04 J/m², against a bar of 0.45 and 0.54 for predicting no change"}}, "known_limit": "Against measurements of liquid metals on crystals with a gap, this method's works of separation did worse than predicting no change. They are those of ideal, clean faces, and can be many times the measured ones, above all on diamond, SiC and nitrides. Our DFT code often warns that a k-mesh, which is shifted off Γ, lacks the crystal's symmetry. For 107 bulk crystals with that warning, the HSE06 gaps were within 0.1 eV of VASP's. Its effect on the slabs is untested.", "warnings": ["Nothing tests how far the two crystals would react in time, or whether this interface could be grown. Other faces, endings or oxygen contents can give very different values."], "caution": "Some of these results are doubtful; see the notes after them.", "substrate": {"formula": "Mg2Si", "space_group": "Fm-3m", "lattice_lengths_A": [6.322, 6.322, 6.322], "face": "(111)", "cells_in_the_ending": 1, "outer_planes_before_relaxing": "Mg, Si at 0.9 Å, Mg at 1.8 Å", "on_the_relaxed_bare_face": "each element's outermost atom lies at a depth of 0.0 Å for Mg and 0.7 Å for Si", "hse06_gap_eV": 0.54, "r2scan_rvv10_gap_without_spin_orbit_coupling_eV": 0.4, "spin_orbit_coupling_included": false, "bare_ionisation_energy_eV": 3.44, "bare_electron_affinity_eV": 2.9}, "film": {"formula": "NiGe", "space_group": "Pnma", "lattice_lengths_A": [5.315, 3.426, 5.777], "face": "(101)", "cells_in_the_ending": 1, "outer_planes_before_relaxing": "Ni₂Ge, Ge at 0.8 Å, Ge at 1.6 Å, Ni₂Ge at 2.4 Å", "on_the_relaxed_bare_face": "each element's outermost atom lies at a depth of 0.0 Å for Ge and 0.2 Å for Ni", "note": "The lattice lengths are the unstrained crystal's, and the bare levels the strained film's.", "bare_work_function_eV": 4.73}, "fit": "4 cells of NiGe(101) on 6 of Mg₂Si(111), with [10-1] along [1-21], in 103.8 Å² and 222 atoms; the film is strained by −1.4% and −2.1% in the plane and +1.2% along its normal", "values": {"electron_barrier_eV": -0.05, "hole_barrier_eV": 0.59, "work_of_separation_J_per_m2": 1.76, "shortest_distance_across_A": 2.38, "interface_dipole_eV": 1.88}, "standard_errors": {"electron_barrier_eV": 0.2, "hole_barrier_eV": 0.2, "interface_dipole_eV": 0.2}, "definitions": {"electron_barrier_eV": "The substrate's conduction edge less the Fermi level.", "hole_barrier_eV": "The Fermi level less the substrate's valence edge.", "work_of_separation_J_per_m2": "The energy to part the interface into two relaxed slabs, with the film still strained.", "shortest_distance_across_A": "The shortest distance between an atom of the substrate and one of the film.", "interface_dipole_eV": "How far joining raises the film's levels against the substrate's, from where a common vacuum level puts them.", "standard_errors": "Rough allowances for tied endings, a field in a slab, charge in r²SCAN's bands or a semimetal's gap on the k-mesh. They aren't statistical, and leave out the method's own error."}, "search": ["the learned potential PET-MAD, with D3's dispersion, relaxed 32 placings of 2 pairs of endings, and has a work of separation of 1.94 J/m² for this one", "Mg₂Si ends, before relaxing and in one cell of its face, in Mg, Si at 0.9 Å, Mg at 1.8 Å", "NiGe ends, before relaxing and in one cell of its face, in Ni₂Ge, Ge at 0.8 Å, Ge at 1.6 Å, Ni₂Ge at 2.4 Å"], "other_endings": ["in the same DFT with NiGe ending in Ge, Ni₂Ge at 0.8 Å, Ni₂Ge at 2.3 Å, which ranks 0.18 J/m² behind: electron barrier 0.15 eV, hole barrier 0.39 eV, dipole +1.91 eV and work of separation 1.41 J/m², with a bare work function of 4.96 eV for NiGe and Ni–Mg nearest across (its joined cell's furthest atom, of Si, moved 0.58 Å)"], "bonding": "shortest distance across 2.38 Å (Ni–Si, the film's atom first); contacts within 1.17 times their covalent radii and 0.7 Å of both atoms' shortest: Ni–Si 6.7 per nm² at 2.38–2.56 Å, Ni–Mg 13.5 per nm² at 2.55–2.90 Å, Ge–Mg 7.7 per nm² at 2.56–2.85 Å", "structure": {"cell_A": [[0.0, 7.743, 0.0], [-13.411, 0.0, 0.0], [0.0, 0.0, 50.4]], "symbols": "Mg Si Mg Mg Si Mg Mg Si Mg Mg Si Mg Mg Si Mg Mg Si Mg Mg Si Mg Mg Si Mg Mg Si Mg Mg Si Mg Mg Si Mg Mg Si Mg Mg Si Mg Mg Si Mg Mg Si Mg Mg Si Mg Mg Si Mg Mg Si Mg Mg Si Mg Mg Si Mg Mg Si Mg Mg Si Mg Mg Si Mg Mg Si Mg Mg Si Mg Mg Si Mg Mg Si Mg Mg Si Mg Mg Si Mg Mg Si Mg Mg Si Mg Mg Si Mg Mg Si Mg Mg Si Mg Mg Si Mg Mg Si Mg Mg Si Mg Mg Si Mg Mg Si Mg Mg Si Mg Mg Si Mg Mg Si Mg Ni Ni Ge Ge Ge Ge Ni Ni Ni Ni Ge Ge Ge Ge Ni Ni Ni Ni Ge Ge Ge Ge Ni Ni Ni Ni Ge Ge Ge Ge Ni Ni Ni Ni Ge Ge Ge Ge Ni Ni Ni Ni Ge Ge Ge Ge Ni Ni Ni Ni Ge Ge Ge Ge Ni Ni Ni Ni Ge Ge Ge Ge Ni Ni Ni Ni Ge Ge Ge Ge Ni Ni Ni Ni Ge Ge Ge Ge Ni Ni Ni Ni Ge Ge Ge Ge Ni Ni Ni Ni Ge Ge Ge Ge Ni Ni", "substrate_atoms": 126, "positions_from_the_learned_potential_A": [[-8.94, 2.58, 7.49], [-8.94, 0.0, 8.17], [-6.7, 1.29, 9.16], [-8.94, 0.0, 10.94], [-6.7, 1.29, 11.88], [-8.94, 2.58, 12.77], [-6.71, 1.29, 14.6], [-8.94, 2.58, 15.51], [-8.94, 7.74, 16.42], [-8.94, 2.58, 18.25], [-8.94, 7.74, 19.16], [-6.71, 1.29, 20.07], [-8.94, 7.74, 21.9], [-6.71, 1.29, 22.81], [-8.94, 2.58, 23.72], [-6.71, 1.29, 25.55], [-8.94, 2.59, 26.47], [-8.92, 0.01, 27.41], [-9.07, 2.62, 29.19], [-9.01, 0.05, 30.17], [-6.74, 1.34, 30.38], [-11.18, 6.45, 7.49], [-11.18, 3.87, 8.17], [-8.94, 5.16, 9.16], [-11.17, 3.87, 10.94], [-8.94, 5.16, 11.88], [-11.18, 6.45, 12.77], [-8.94, 5.16, 14.6], [-11.18, 6.45, 15.51], [-11.18, 3.87, 16.42], [-11.18, 6.45, 18.25], [-11.18, 3.87, 19.16], [-8.94, 5.16, 20.07], [-11.18, 3.87, 21.9], [-8.94, 5.16, 22.81], [-11.18, 6.45, 23.72], [-8.94, 5.16, 25.55], [-11.16, 6.46, 26.4], [-11.19, 3.88, 27.32], [-11.17, 6.47, 29.06], [-11.24, 3.87, 30.05], [-9.08, 5.25, 30.8], [-4.47, 2.58, 7.49], [-4.47, 0.0, 8.17], [-2.23, 1.29, 9.16], [-4.47, 0.0, 10.94], [-2.23, 1.29, 11.88], [-4.47, 2.58, 12.77], [-2.24, 1.29, 14.6], [-4.47, 2.58, 15.51], [-4.47, 7.74, 16.42], [-4.47, 2.58, 18.25], [-4.47, 7.74, 19.16], [-2.24, 1.29, 20.07], [-4.47, 7.74, 21.9], [-2.24, 1.29, 22.81], [-4.47, 2.58, 23.72], [-2.24, 1.29, 25.55], [-4.48, 2.59, 26.5], [-4.48, 0.02, 27.44], [-4.36, 2.65, 29.25], [-4.42, 0.08, 30.24], [-1.96, 1.26, 30.89], [-6.71, 6.45, 7.49], [-6.71, 3.87, 8.17], [-4.47, 5.16, 9.16], [-6.7, 3.87, 10.94], [-4.47, 5.16, 11.88], [-6.71, 6.45, 12.77], [-4.47, 5.16, 14.6], [-6.71, 6.45, 15.51], [-6.71, 3.87, 16.42], [-6.71, 6.45, 18.25], [-6.71, 3.87, 19.16], [-4.47, 5.16, 20.07], [-6.71, 3.87, 21.9], [-4.47, 5.16, 22.81], [-6.71, 6.45, 23.72], [-4.47, 5.16, 25.55], [-6.7, 6.43, 26.52], [-6.7, 3.85, 27.48], [-6.7, 6.4, 29.28], [-6.69, 3.98, 30.5], [-4.32, 5.3, 30.82], [-13.41, 2.58, 7.49], [-13.41, 0.0, 8.17], [-11.17, 1.29, 9.16], [-13.41, 0.0, 10.94], [-11.17, 1.29, 11.88], [-0.0, 2.58, 12.77], [-11.18, 1.29, 14.6], [0.0, 2.58, 15.51], [0.0, 0.0, 16.42], [0.0, 2.58, 18.25], [0.0, 0.0, 19.16], [-11.18, 1.29, 20.07], [0.0, 0.0, 21.9], [-11.18, 1.29, 22.81], [0.0, 2.58, 23.72], [-11.18, 1.29, 25.55], [-13.41, 2.58, 26.38], [-0.0, 7.73, 27.26], [-13.4, 2.59, 29.01], [-13.4, 7.69, 29.93], [-11.39, 1.24, 30.91], [-2.23, 6.45, 7.49], [-2.23, 3.87, 8.17], [-13.41, 5.16, 9.16], [-2.23, 3.87, 10.94], [-13.41, 5.16, 11.88], [-2.24, 6.45, 12.77], [-0.0, 5.16, 14.6], [-2.24, 6.45, 15.51], [-2.24, 3.87, 16.42], [-2.24, 6.45, 18.25], [-2.24, 3.87, 19.16], [-0.0, 5.16, 20.07], [-2.24, 3.87, 21.9], [0.0, 5.16, 22.81], [-2.24, 6.45, 23.72], [0.0, 5.16, 25.55], [-2.26, 6.45, 26.41], [-2.21, 3.88, 27.34], [-2.23, 6.48, 29.09], [-2.14, 3.89, 30.07], [-13.39, 5.19, 30.74], [-11.66, 4.38, 42.74], [-9.99, 0.49, 42.68], [-11.66, 2.12, 42.91], [-11.66, 6.64, 42.22], [-9.98, 4.62, 41.22], [-9.99, 1.47, 40.59], [-11.66, 3.08, 40.4], [-9.99, 6.9, 40.39], [-11.66, 0.86, 38.94], [-9.99, 4.67, 38.88], [-11.66, 6.31, 38.79], [-11.66, 3.14, 38.1], [-10.01, 1.07, 37.26], [-10.02, 5.67, 36.61], [-11.68, 7.3, 36.37], [-10.02, 3.37, 36.44], [-11.62, 5.04, 34.9], [-9.97, 1.1, 34.93], [-11.65, 2.74, 34.73], [-11.61, 7.35, 33.96], [-9.9, 5.25, 33.25], [-9.74, 2.17, 32.72], [-11.6, 3.68, 32.44], [-9.76, 7.58, 32.41], [-1.6, 4.38, 42.74], [-13.34, 0.49, 42.68], [-1.61, 2.12, 42.91], [-1.61, 6.64, 42.22], [-13.34, 4.62, 41.22], [-13.34, 1.47, 40.59], [-1.6, 3.08, 40.4], [-13.34, 6.9, 40.39], [-1.61, 0.86, 38.94], [-13.34, 4.67, 38.88], [-1.61, 6.31, 38.79], [-1.61, 3.14, 38.1], [-13.34, 1.07, 37.23], [-13.34, 5.65, 36.54], [-1.58, 7.3, 36.38], [-13.34, 3.36, 36.4], [-1.66, 5.04, 34.9], [-13.35, 1.09, 34.88], [-1.62, 2.75, 34.74], [-1.67, 7.34, 33.97], [-13.34, 5.29, 33.3], [-13.36, 2.16, 32.69], [-1.71, 3.67, 32.44], [-13.36, 7.59, 32.34], [-4.95, 4.38, 42.74], [-3.28, 0.49, 42.68], [-4.96, 2.12, 42.91], [-4.96, 6.64, 42.22], [-3.28, 4.62, 41.22], [-3.28, 1.47, 40.59], [-4.96, 3.08, 40.4], [-3.28, 6.9, 40.39], [-4.96, 0.86, 38.94], [-3.28, 4.67, 38.88], [-4.96, 6.31, 38.79], [-4.96, 3.14, 38.1], [-3.25, 1.07, 37.28], [-3.24, 5.67, 36.62], [-4.95, 7.3, 36.53], [-3.25, 3.37, 36.45], [-4.94, 5.04, 35.06], [-3.29, 1.1, 34.95], [-4.98, 2.75, 34.92], [-4.98, 7.32, 34.22], [-3.37, 5.25, 33.26], [-3.55, 2.15, 32.75], [-5.24, 3.73, 32.64], [-3.55, 7.56, 32.42], [-8.31, 4.38, 42.74], [-6.64, 0.49, 42.68], [-8.31, 2.12, 42.91], [-8.31, 6.64, 42.22], [-6.63, 4.62, 41.22], [-6.63, 1.47, 40.59], [-8.31, 3.08, 40.4], [-6.64, 6.9, 40.39], [-8.31, 0.86, 38.94], [-6.63, 4.67, 38.88], [-8.31, 6.31, 38.79], [-8.31, 3.14, 38.1], [-6.64, 1.07, 37.35], [-6.64, 5.67, 36.63], [-8.32, 7.3, 36.51], [-6.64, 3.38, 36.49], [-8.33, 5.04, 35.04], [-6.64, 1.08, 35.09], [-8.3, 2.75, 34.88], [-8.27, 7.32, 34.17], [-6.63, 5.39, 33.36], [-6.62, 1.95, 32.91], [-8.01, 3.72, 32.59], [-6.58, 7.5, 32.5]], "relaxed_positions_A": [[-8.94, 2.58, 7.49], [-8.94, 0.0, 8.17], [-6.7, 1.29, 9.16], [-8.94, 0.0, 10.94], [-6.7, 1.29, 11.88], [-8.94, 2.58, 12.77], [-6.71, 1.29, 14.6], [-8.94, 2.58, 15.51], [-8.94, 7.74, 16.42], [-8.94, 2.58, 18.25], [-8.94, 7.74, 19.16], [-6.71, 1.29, 20.07], [-8.94, 7.74, 21.9], [-6.71, 1.29, 22.81], [-8.94, 2.58, 23.72], [-6.71, 1.29, 25.55], [-8.93, 2.59, 26.49], [-8.94, -0.0, 27.41], [-9.1, 2.61, 29.22], [-9.04, 0.04, 30.16], [-6.77, 1.34, 30.4], [-11.18, 6.45, 7.49], [-11.18, 3.87, 8.17], [-8.94, 5.16, 9.16], [-11.17, 3.87, 10.94], [-8.94, 5.16, 11.88], [-11.18, 6.45, 12.77], [-8.94, 5.16, 14.6], [-11.18, 6.45, 15.51], [-11.18, 3.87, 16.42], [-11.18, 6.45, 18.25], [-11.18, 3.87, 19.16], [-8.94, 5.16, 20.07], [-11.18, 3.87, 21.9], [-8.94, 5.16, 22.81], [-11.18, 6.45, 23.72], [-8.94, 5.16, 25.55], [-11.17, 6.45, 26.4], [-11.2, 3.88, 27.33], [-11.19, 6.47, 29.08], [-11.25, 3.89, 30.05], [-9.08, 5.26, 30.83], [-4.47, 2.58, 7.49], [-4.47, 0.0, 8.17], [-2.23, 1.29, 9.16], [-4.47, 0.0, 10.94], [-2.23, 1.29, 11.88], [-4.47, 2.58, 12.77], [-2.24, 1.29, 14.6], [-4.47, 2.58, 15.51], [-4.47, 7.74, 16.42], [-4.47, 2.58, 18.25], [-4.47, 7.74, 19.16], [-2.24, 1.29, 20.07], [-4.47, 7.74, 21.9], [-2.24, 1.29, 22.81], [-4.47, 2.58, 23.72], [-2.24, 1.29, 25.55], [-4.48, 2.58, 26.52], [-4.48, 0.01, 27.46], [-4.35, 2.63, 29.31], [-4.44, 0.08, 30.28], [-1.97, 1.27, 30.93], [-6.71, 6.45, 7.49], [-6.71, 3.87, 8.17], [-4.47, 5.16, 9.16], [-6.7, 3.87, 10.94], [-4.47, 5.16, 11.88], [-6.71, 6.45, 12.77], [-4.47, 5.16, 14.6], [-6.71, 6.45, 15.51], [-6.71, 3.87, 16.42], [-6.71, 6.45, 18.25], [-6.71, 3.87, 19.16], [-4.47, 5.16, 20.07], [-6.71, 3.87, 21.9], [-4.47, 5.16, 22.81], [-6.71, 6.45, 23.72], [-4.47, 5.16, 25.55], [-6.7, 6.44, 26.53], [-6.71, 3.85, 27.49], [-6.71, 6.4, 29.33], [-6.69, 3.96, 30.57], [-4.31, 5.3, 30.86], [-13.41, 2.58, 7.49], [-13.41, 0.0, 8.17], [-11.17, 1.29, 9.16], [-13.41, 0.0, 10.94], [-11.17, 1.29, 11.88], [0.0, 2.58, 12.77], [-11.18, 1.29, 14.6], [0.0, 2.58, 15.51], [0.0, 0.0, 16.42], [0.0, 2.58, 18.25], [0.0, 0.0, 19.16], [-11.18, 1.29, 20.07], [0.0, 0.0, 21.9], [-11.18, 1.29, 22.81], [0.0, 2.58, 23.72], [-11.18, 1.29, 25.55], [-13.41, 2.57, 26.38], [-0.0, 7.73, 27.28], [-13.4, 2.59, 29.04], [-13.4, 7.7, 29.96], [-11.39, 1.26, 30.94], [-2.23, 6.45, 7.49], [-2.23, 3.87, 8.17], [-13.41, 5.16, 9.16], [-2.23, 3.87, 10.94], [-13.41, 5.16, 11.88], [-2.24, 6.45, 12.77], [0.0, 5.16, 14.6], [-2.24, 6.45, 15.51], [-2.24, 3.87, 16.42], [-2.24, 6.45, 18.25], [-2.24, 3.87, 19.16], [0.0, 5.16, 20.07], [-2.24, 3.87, 21.9], [0.0, 5.16, 22.81], [-2.24, 6.45, 23.72], [0.0, 5.16, 25.55], [-2.25, 6.46, 26.42], [-2.21, 3.88, 27.35], [-2.22, 6.48, 29.12], [-2.14, 3.89, 30.06], [-13.39, 5.2, 30.78], [-11.66, 4.38, 42.78], [-9.98, 0.49, 42.72], [-11.66, 2.12, 42.94], [-11.66, 6.64, 42.26], [-9.98, 4.62, 41.25], [-9.98, 1.47, 40.63], [-11.66, 3.08, 40.43], [-9.98, 6.9, 40.42], [-11.66, 0.85, 38.97], [-9.98, 4.67, 38.92], [-11.66, 6.31, 38.83], [-11.66, 3.14, 38.13], [-10.01, 1.08, 37.3], [-10.0, 5.68, 36.65], [-11.67, 7.31, 36.38], [-10.02, 3.38, 36.46], [-11.61, 5.03, 34.94], [-9.95, 1.09, 34.97], [-11.64, 2.73, 34.74], [-11.6, 7.34, 33.97], [-9.9, 5.27, 33.28], [-9.73, 2.15, 32.77], [-11.57, 3.68, 32.45], [-9.73, 7.58, 32.45], [-1.6, 4.38, 42.78], [-13.34, 0.49, 42.72], [-1.6, 2.12, 42.94], [-1.6, 6.64, 42.26], [-13.33, 4.62, 41.25], [-13.33, 1.47, 40.63], [-1.6, 3.08, 40.43], [-13.34, 6.9, 40.42], [-1.6, 0.85, 38.97], [-13.34, 4.67, 38.92], [-1.6, 6.31, 38.83], [-1.6, 3.14, 38.13], [-13.33, 1.07, 37.27], [-13.34, 5.66, 36.58], [-1.59, 7.31, 36.39], [-13.33, 3.37, 36.42], [-1.66, 5.03, 34.95], [-13.34, 1.08, 34.91], [-1.63, 2.74, 34.75], [-1.68, 7.33, 33.99], [-13.34, 5.27, 33.34], [-13.35, 2.16, 32.73], [-1.71, 3.68, 32.46], [-13.36, 7.59, 32.4], [-4.95, 4.38, 42.78], [-3.28, 0.49, 42.72], [-4.95, 2.12, 42.94], [-4.95, 6.64, 42.26], [-3.27, 4.62, 41.25], [-3.28, 1.47, 40.63], [-4.95, 3.08, 40.43], [-3.28, 6.9, 40.42], [-4.95, 0.85, 38.97], [-3.28, 4.67, 38.92], [-4.95, 6.31, 38.83], [-4.95, 3.14, 38.13], [-3.25, 1.08, 37.32], [-3.26, 5.68, 36.66], [-4.95, 7.32, 36.57], [-3.24, 3.39, 36.47], [-4.95, 5.03, 35.08], [-3.3, 1.1, 35.0], [-4.99, 2.75, 34.95], [-4.99, 7.31, 34.26], [-3.37, 5.26, 33.28], [-3.55, 2.15, 32.8], [-5.23, 3.73, 32.66], [-3.55, 7.57, 32.48], [-8.3, 4.38, 42.78], [-6.63, 0.49, 42.72], [-8.31, 2.12, 42.94], [-8.31, 6.64, 42.26], [-6.63, 4.62, 41.25], [-6.63, 1.47, 40.63], [-8.3, 3.08, 40.43], [-6.63, 6.9, 40.42], [-8.31, 0.85, 38.97], [-6.63, 4.67, 38.92], [-8.31, 6.31, 38.83], [-8.31, 3.14, 38.13], [-6.64, 1.1, 37.4], [-6.63, 5.68, 36.67], [-8.31, 7.31, 36.53], [-6.64, 3.4, 36.53], [-8.31, 5.04, 35.05], [-6.62, 1.07, 35.15], [-8.27, 2.75, 34.93], [-8.23, 7.32, 34.19], [-6.62, 5.39, 33.35], [-6.63, 1.96, 32.94], [-8.04, 3.74, 32.64], [-6.52, 7.51, 32.49]], "largest_force_eV_per_A": 0.03}, "notes_on_the_results": {"warnings": ["The Fermi level has reached r²SCAN's own conduction band, whose carriers hold it back, so the barriers are less sure. The edges are read just behind the relaxed atoms.", "A negative barrier's size isn't reliable, since the edges were corrected after the charge had settled, and the k-mesh misses the band's extremum. It means that there is little or no barrier, and that the other is about the gap."]}, "run_times": ["structure search with the learned potential PET-MAD and D3 (222 atoms): 298 s on 16 vCPUs (AMD EPYC).", "r²SCAN+rVV10 potentials and edges of a bulk crystal in our DFT code (3 atoms): 5 s on 16 vCPUs (AMD EPYC).", "HSE06 band edges of a bulk crystal in our DFT code (3 atoms): 7 s on 16 vCPUs (AMD EPYC).", "r²SCAN+rVV10 relaxation of a slab in our DFT code, 5 runs (96 to 222 atoms): 121 to 883 s each on 16 vCPUs (AMD EPYC).", "r²SCAN+rVV10 single point of a slab in our DFT code, 2 runs (222 atoms): 338 to 434 s each on 60 vCPUs (AMD EPYC).", "r²SCAN+rVV10 single point of a slab in our DFT code, 3 runs (96 to 126 atoms): 172 to 342 s each on 16 vCPUs (AMD EPYC, Intel Xeon)."]}